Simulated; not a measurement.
{"formula": "Y3ScS6", "space_group": "Pnnm", "property": "effective masses", "method": {"name": "r²SCAN without spin–orbit coupling or phonons, as the bare bands' conductivity masses, averaged over each edge's carriers at 300 K", "program": "The DFT code and BoltzTraP2 26.3.1", "known_error": "In our tests against HSE06 with spin–orbit coupling, r²SCAN's mean masses were 8% off for the electrons of 12 semiconductors and 13% off for the holes of nine, which were mostly too light."}, "notes": ["A carrier's mass is the harmonic mean over directions.", "The distance to the next band is the least at one k-point, among the states within 0.1 eV of the edge."], "values": {"electron_mass_mₑ": 0.48, "electron_masses_by_direction_mₑ": {"along c": 0.33, "along b": 0.61, "along a": 0.62}, "electron_density_of_states_mass_mₑ": 0.48, "effective_density_of_conduction_states_at_300_K_per_cm3": 8.3e+18, "conduction_bottom_at": "Γ", "distance_to_the_next_conduction_band_eV": 0.24, "hole_mass_mₑ": 0.67, "hole_masses_by_direction_mₑ": {"along b": 0.34, "along c": 1.2, "along a": 1.3}, "hole_density_of_states_mass_mₑ": 0.75, "effective_density_of_valence_states_at_300_K_per_cm3": 1.6e+19, "valence_top_at": "Γ", "distance_to_the_next_valence_band_eV": 0.06}, "structure": {"cell": {"a": 13.53, "b": 16.333, "c": 3.807}, "sites": [["Y", "4g", 0.2489, 0.1023, 0], ["Y", "4g", 0.3157, 0.8508, 0], ["Y", "4g", 0.4549, 0.2788, 0], ["Sc", "2a", 0, 0, 0], ["Sc", "2c", 0, 0.5, 0], ["S", "4g", 0.1075, 0.2483, 0], ["S", "4g", 0.12, 0.8859, 0], ["S", "4g", 0.1862, 0.71, 0], ["S", "4g", 0.1876, 0.4776, 0], ["S", "4g", 0.4073, 0.5783, 0], ["S", "4g", 0.4803, 0.1044, 0]], "relaxed_in": "r²SCAN", "starting_structure": "a guess, made by putting other elements into another crystal's structure, and relaxing or resizing it with learned potentials"}, "ground_state": {"method": "r²SCAN", "program": "dft", "energy_above_hull_meV_per_atom": 13, "magnetic_order": "none"}, "notes_on_the_results": {"notes": ["The remaining notes are on the crystal's structure and ground state.", "At its size, the gap in r²SCAN is typically 20 to 40% too narrow, by our tests, and can be under half the real one."]}, "run_times": {"this_property": ["r²SCAN single point with band energies, 6 runs (40 atoms, 28 k-points): from 17 s (bands at 24 k-points) to 95 s (bands at 320 k-points) on 16 vCPUs, summing to 4.7 min.", "BoltzTraP2, band interpolation and Boltzmann transport (40 atoms, 8 bands, 296 irreducible k-points): 22 s on 4 vCPUs (AMD EPYC).", "Together these used 77 vCPU-minutes."]}}